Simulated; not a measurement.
{"series": "Clusters of 5 In atoms", "what_changes": "the substrate", "about": "These values are gathered from the members' own records, and the series may have further members that aren't given here. A pair of members is compared in the methods that have both. The methods disagree on it if two put it in opposite orders, each by more than any stated margin, and it's otherwise too close to tell if one is within that margin. Signs are counted likewise. A percentage is null where the mean size is within the margin. Agreement between methods doesn't show that they're right.", "quantities": [{"quantity": "heaped less flat, for the whole cluster (positive if flat is lower), in eV", "methods_and_checks": ["Slab DFT in our DFT code, on the lowest flat and heaped clusters that a search with learned potentials and DFT found. Each semilocal method relaxed those, and any hybrid's or VASP's values are single points. A positive binding is a gain. One that breaks or much stretches a bond of the slab counts as reacted, and is used only where no other was found, or where most clusters react. A cluster is heaped if an atom sits on top of others, or stands over 1.2 Å above one and clearly further from the slab, so an upright one counts. Any other is called flat, and can be tilted, puckered or even three-dimensional. Either may be a saddle. This method missed our own marks against measurements. In r²SCAN+rVV10, dimers' binding on metals had a median error of 47% (0.09 eV; always guessing the measured median gives 34%), too strong in 6 of 14, with the right sign in 10 of 11 changes over 0.1 eV. Lone atoms' binding, nearly all on metals, had a median error of 26% (0.53 eV; always guessing the measured median gives 15%), too strong in 21 of 26, with the right sign in 48 of 62 changes over 0.1 eV. Whether the flat cluster of six is the lower gave the observed wetting in 50 of 59 pairs, and wrongly said 'wets' in 9 and 'does not wet' in 0, while guessing that metals alone are wetted gets 50. No nitride, silica or passivated face was among these. The search can miss a form's lowest cluster, and the slab, its mesh or a sheet's cell can be too small. A search of twice the effort from another seed, on 25 random pairs whose surface mostly stays intact, ended over 0.1 eV lower for 8 of 129 structures and as much higher for 1 (by at most 1.2 eV, or 11% of that one's binding against free atoms). It found 6 forms that the first hadn't, and missed 3. With a denser mesh (and a metal one layer thicker) or a wider sheet, the binding per atom of 12 clusters of four against free atoms moved by at most 0.09 eV (2%). Heaped less flat moved by at most 0.11 eV (10% of its mean size), but for one case whose new search missed the lowest heap, by 2.0 eV."], "members": [{"member": "Ag(111)", "note": "Its own record lists doubts.", "r²SCAN+rVV10": 0.61, "RPBE": 0.32, "PBEsol": 0.56}, {"member": "Al(111)", "note": "Its own record lists doubts.", "r²SCAN+rVV10": 0.42, "RPBE": 0.36, "PBEsol": 0.43}, {"member": "Ir(111)", "note": "Its own record lists doubts.", "r²SCAN+rVV10": 1.08, "RPBE": 0.7, "PBEsol": 0.93}, {"member": "Mo(110)", "note": "Its own record lists doubts.", "r²SCAN+rVV10": 0.96, "RPBE": 0.69, "PBEsol": 0.92}, {"member": "Mo(110), with half a layer of O in threefold hollows (2×1)", "note": "Its own record lists doubts.", "r²SCAN+rVV10": 0.64, "PBEsol": 0.48}, {"member": "Pt(111)", "note": "Its own record lists doubts.", "r²SCAN+rVV10": 1.39, "RPBE": 1.07, "PBEsol": 1.18}, {"member": "Rh(111)", "note": "Its own record lists doubts.", "PBEsol": 1.09, "r²SCAN+rVV10": 1.2, "RPBE": 0.84}, {"member": "Ru(0001)", "note": "Its own record lists doubts.", "r²SCAN+rVV10": 0.9, "RPBE": 0.66, "PBEsol": 0.85}, {"member": "Ru(0001), with a full layer of H in fcc hollows", "note": "Its own record lists doubts.", "r²SCAN+rVV10": 0.47, "RPBE": 0.32, "PBEsol": 0.42}, {"member": "Ru(0001), with a quarter layer of O in hcp hollows (2×2)", "note": "Its own record lists doubts.", "r²SCAN+rVV10": 0.75, "PBEsol": 0.69}, {"member": "Si(100)-(2×1), with one H on each dimer atom", "note": "Its flat form's atoms differ in height by 1.1 Å, so that form isn't a level layer. A reacted structure lies 0.3 eV lower in r²SCAN+rVV10. Its own record lists doubts.", "r²SCAN+rVV10": -0.07, "PBEsol": 0.14}, {"member": "Si(111), with one CH₃ on each top Si atom", "note": "Its flat form's atoms differ in height by 1.0 Å, so that form isn't a level layer. A cluster on top may be only metastable, and bindings can't be compared between metals here.", "r²SCAN+rVV10": -0.07, "PBEsol": -0.09, "rev-vdW-DF2": -0.07}, {"member": "Si(111), with one H on each top Si atom", "note": "A reacted structure lies 0.5 eV lower in r²SCAN+rVV10. Its own record lists doubts.", "r²SCAN+rVV10": -0.22, "PBEsol": -0.32, "rev-vdW-DF2": -0.17}, {"member": "Ta(110)", "r²SCAN+rVV10": 0.73, "RPBE": 0.5, "PBEsol": 0.69}, {"member": "W(110)", "r²SCAN+rVV10": 0.96, "RPBE": 0.68, "PBEsol": 0.91}, {"member": "W(110), with half a layer of O in threefold hollows (2×1)", "note": "Its flat form's atoms differ in height by 1.0 Å, so that form isn't a level layer. Its own record lists doubts.", "r²SCAN+rVV10": 0.45, "PBEsol": 0.37}, {"member": "a free monolayer of MoS₂, with one top S in 16 missing", "note": "Its flat form's atoms differ in height by 2.0 Å, so that form isn't a level layer. Its own record lists doubts.", "r²SCAN+rVV10": 0.11, "PBEsol": -0.01, "rev-vdW-DF2": 0.04}, {"member": "bare C54-TiSi₂(001)", "note": "Its own record lists doubts.", "r²SCAN+rVV10": 0.33, "RPBE": 0.27, "PBEsol": 0.29}, {"member": "bare GaAs(110)", "note": "Its flat form's atoms differ in height by 1.7 Å, so that form isn't a level layer. Its own record lists doubts.", "r²SCAN+rVV10": -0.29, "PBEsol": -0.23, "rev-vdW-DF2": -0.12}, {"member": "bare Ge(100), with buckled dimers (p(2×2))", "note": "Its flat form's atoms differ in height by 1.2 Å, so that form isn't a level layer. In rev-vdW-DF2 its lone adatom is another, from a wider search. Its own record lists doubts.", "r²SCAN+rVV10": 0.03}, {"member": "bare InP(110)", "note": "Its flat form's atoms differ in height by 1.5 Å, so that form isn't a level layer.", "r²SCAN+rVV10": 0.62, "PBEsol": 0.54, "rev-vdW-DF2": 0.51}, {"member": "bare MgO(100)", "r²SCAN+rVV10": 0.16, "PBEsol": 0.01, "rev-vdW-DF2": 0.1}, {"member": "bare RuO₂(110)", "note": "Its own record lists doubts.", "PBEsol": 0.59}, {"member": "bare Si(100), with buckled dimers (p(2×2))", "note": "Its flat form's atoms differ in height by 1.2 Å, so that form isn't a level layer. In rev-vdW-DF2 its lone adatom is another, from a wider search. Its own record lists doubts.", "r²SCAN+rVV10": 0.16, "rev-vdW-DF2": 0.27}, {"member": "bare TaC(100)", "r²SCAN+rVV10": 0.33, "RPBE": 0.22, "PBEsol": 0.27}, {"member": "bare TiC(100)", "note": "Its own record lists doubts.", "r²SCAN+rVV10": 0.48, "RPBE": 0.32, "PBEsol": 0.38}, {"member": "bare TiN(100)", "note": "Its own record lists doubts.", "r²SCAN+rVV10": 0.33, "RPBE": 0.08, "PBEsol": 0.23}, {"member": "bare ZrN(100)", "note": "Its own record lists doubts.", "r²SCAN+rVV10": 0.49, "RPBE": 0.2, "PBEsol": 0.38}, {"member": "bare cubic TaN(100), distorted", "note": "Its own record lists doubts.", "PBEsol": 0.33, "r²SCAN+rVV10": 0.38, "RPBE": 0.24}, {"member": "bare monoclinic HfO₂(-111)", "note": "Its flat form's atoms differ in height by 0.8 Å, so that form isn't a level layer. Its own record lists doubts.", "r²SCAN+rVV10": 0.38, "PBEsol": 0.36, "rev-vdW-DF2": 0.33}, {"member": "bare rutile TiO₂(110)", "note": "Its own record lists doubts.", "r²SCAN+rVV10": 0.57, "PBEsol": 0.36, "rev-vdW-DF2": 0.74}, {"member": "bare tetragonal W₂N(001), of the β-Mo₂N type", "note": "Its own record lists doubts.", "PBEsol": 0.69, "r²SCAN+rVV10": 0.77, "RPBE": 0.42}, {"member": "bare α-Al₂O₃(0001)", "note": "Its flat form's atoms differ in height by 1.5 Å, so that form isn't a level layer.", "r²SCAN+rVV10": 0.53, "PBEsol": 0.35, "rev-vdW-DF2": 0.61}, {"member": "bare β-Mo₂N(001)", "note": "Its own record lists doubts.", "PBEsol": 0.58, "r²SCAN+rVV10": 0.6, "RPBE": 0.22}, {"member": "bare β-Si₃N₄(0001)", "note": "Its own record lists doubts.", "r²SCAN+rVV10": 1.08, "PBEsol": 0.92}, {"member": "graphene", "r²SCAN+rVV10": -0.03, "PBEsol": -0.15, "rev-vdW-DF2": 0.01}, {"member": "hydroxylated monoclinic HfO₂(-111), with 2.3 terminal OH and 2.3 bridging OH per nm²", "note": "Its flat form's atoms differ in height by 1.2 Å, so that form isn't a level layer.", "r²SCAN+rVV10": -0.29, "PBEsol": -0.14, "rev-vdW-DF2": -0.21}, {"member": "hydroxylated α-Al₂O₃(0001), with 15.3 bridging OH per nm²", "note": "Its flat form's atoms differ in height by 0.8 Å, so that form isn't a level layer.", "r²SCAN+rVV10": -0.14, "PBEsol": -0.23, "rev-vdW-DF2": -0.05}, {"member": "monolayer 1T-HfS₂", "note": "Its own record lists doubts.", "r²SCAN+rVV10": 0.54, "PBEsol": 0.63, "rev-vdW-DF2": 0.79}, {"member": "monolayer 1T-PtSe₂", "note": "Its own record lists doubts.", "r²SCAN+rVV10": 0.42, "PBEsol": 0.4, "rev-vdW-DF2": 0.47}, {"member": "monolayer 1T-SnS₂", "note": "Its own record lists doubts.", "r²SCAN+rVV10": -0.04, "PBEsol": 0.09, "rev-vdW-DF2": 0.28}, {"member": "monolayer MoSe₂", "note": "Its own record lists doubts.", "r²SCAN+rVV10": 0.12, "PBEsol": -0.01, "rev-vdW-DF2": 0.12}, {"member": "monolayer MoS₂", "note": "Its own record lists doubts.", "r²SCAN+rVV10": 0.2, "PBEsol": 0.07, "rev-vdW-DF2": 0.2}, {"member": "monolayer MoTe₂", "note": "Its own record lists doubts.", "r²SCAN+rVV10": 0.12, "PBEsol": -0.02, "rev-vdW-DF2": 0.09}, {"member": "monolayer WSe₂", "note": "Its own record lists doubts.", "r²SCAN+rVV10": 0.0, "PBEsol": -0.09, "rev-vdW-DF2": 0.03}, {"member": "monolayer h-BN", "r²SCAN+rVV10": 0.0, "PBEsol": -0.01, "rev-vdW-DF2": 0.03}, {"member": "α-cristobalite SiO₂(101) with 2.4 OSiMe₃ and 2.4 OH per nm²", "note": "Its heaped form reaches 4.1 Å deeper than the flat one, into the surface or a hollow of it, and so isn't a mound on top. Its own record lists doubts.", "r²SCAN+rVV10": -0.41, "PBEsol": -0.06}, {"member": "α-cristobalite SiO₂(101) with 4.9 F per nm²", "note": "Its own record lists doubts.", "r²SCAN+rVV10": -0.02, "PBEsol": -0.02, "rev-vdW-DF2": 0.02}, {"member": "α-cristobalite SiO₂(101) with 4.9 single silanols per nm²", "note": "Its flat form's atoms differ in height by 1.1 Å, so that form isn't a level layer. Its own record lists doubts.", "r²SCAN+rVV10": -0.07, "PBEsol": -0.06, "rev-vdW-DF2": -0.06}, {"member": "β-Si₃N₄(10-10) with 4.5 NH₂ and 4.5 NH per nm²", "note": "Its flat form's atoms differ in height by 2.5 Å, so that form isn't a level layer. Its own record lists doubts.", "r²SCAN+rVV10": -0.43, "PBEsol": -0.38, "rev-vdW-DF2": -0.29}], "agreement": {"margin": 0.05, "all methods": {"on_each_member's_sign": {"agree": 37, "disagree": 1, "too_close_to_tell": 10}, "on_each_pair's_order": {"agree": 917, "disagree": 37, "too_close_to_tell": 150}}, "PBEsol against r²SCAN+rVV10": {"on_each_member's_sign": {"agree": 37, "disagree": 1, "too_close_to_tell": 9}, "on_each_pair's_order": {"agree": 926, "disagree": 26, "too_close_to_tell": 129}, "mean_difference": -0.0494, "mean_absolute_difference_as_percent_of_the_mean_size": 20.9, "mean_absolute_difference_in_changes_between_members_as_percent_of_their_mean_size": 22.0}, "rev-vdW-DF2 against r²SCAN+rVV10": {"on_each_member's_sign": {"agree": 17, "disagree": 0, "too_close_to_tell": 7}, "on_each_pair's_order": {"agree": 222, "disagree": 7, "too_close_to_tell": 47}, "mean_difference": 0.0558, "mean_absolute_difference_as_percent_of_the_mean_size": 35.8, "mean_absolute_difference_in_changes_between_members_as_percent_of_their_mean_size": 33.7}, "RPBE against r²SCAN+rVV10": {"on_each_member's_sign": {"agree": 18, "disagree": 0}, "on_each_pair's_order": {"agree": 116, "disagree": 5, "too_close_to_tell": 32}, "mean_difference": -0.24, "mean_absolute_difference_as_percent_of_the_mean_size": 34.8, "mean_absolute_difference_in_changes_between_members_as_percent_of_their_mean_size": 32.6}}}, {"quantity": "binding per atom, against lone adatoms, in eV", "methods_and_checks": ["Slab DFT in our DFT code, on the lowest flat and heaped clusters that a search with learned potentials and DFT found. Each semilocal method relaxed those, and any hybrid's or VASP's values are single points. A positive binding is a gain. One that breaks or much stretches a bond of the slab counts as reacted, and is used only where no other was found, or where most clusters react. A cluster is heaped if an atom sits on top of others, or stands over 1.2 Å above one and clearly further from the slab, so an upright one counts. Any other is called flat, and can be tilted, puckered or even three-dimensional. Either may be a saddle. This method missed our own marks against measurements. In r²SCAN+rVV10, dimers' binding on metals had a median error of 47% (0.09 eV; always guessing the measured median gives 34%), too strong in 6 of 14, with the right sign in 10 of 11 changes over 0.1 eV. Lone atoms' binding, nearly all on metals, had a median error of 26% (0.53 eV; always guessing the measured median gives 15%), too strong in 21 of 26, with the right sign in 48 of 62 changes over 0.1 eV. Whether the flat cluster of six is the lower gave the observed wetting in 50 of 59 pairs, and wrongly said 'wets' in 9 and 'does not wet' in 0, while guessing that metals alone are wetted gets 50. No nitride, silica or passivated face was among these. The search can miss a form's lowest cluster, and the slab, its mesh or a sheet's cell can be too small. A search of twice the effort from another seed, on 25 random pairs whose surface mostly stays intact, ended over 0.1 eV lower for 8 of 129 structures and as much higher for 1 (by at most 1.2 eV, or 11% of that one's binding against free atoms). It found 6 forms that the first hadn't, and missed 3. With a denser mesh (and a metal one layer thicker) or a wider sheet, the binding per atom of 12 clusters of four against free atoms moved by at most 0.09 eV (2%). Heaped less flat moved by at most 0.11 eV (10% of its mean size), but for one case whose new search missed the lowest heap, by 2.0 eV."], "members": [{"member": "Ag(111)", "note": "Its own record lists doubts.", "r²SCAN+rVV10": 0.33, "RPBE": 0.22, "PBEsol": 0.28}, {"member": "Al(111)", "note": "Its own record lists doubts.", "r²SCAN+rVV10": 0.23, "RPBE": 0.12, "PBEsol": 0.23}, {"member": "Ir(111)", "note": "Its own record lists doubts.", "r²SCAN+rVV10": 0.09, "RPBE": -0.02, "PBEsol": 0.08}, {"member": "Mo(110)", "note": "Its own record lists doubts.", "r²SCAN+rVV10": 0.23, "RPBE": 0.13, "PBEsol": 0.22}, {"member": "Mo(110), with half a layer of O in threefold hollows (2×1)", "note": "Its own record lists doubts.", "r²SCAN+rVV10": 0.1, "PBEsol": 0.06}, {"member": "Pt(111)", "note": "Its own record lists doubts.", "r²SCAN+rVV10": -0.11, "RPBE": -0.17, "PBEsol": -0.12}, {"member": "Rh(111)", "note": "Its own record lists doubts.", "PBEsol": 0.1, "r²SCAN+rVV10": 0.1, "RPBE": 0.02}, {"member": "Ru(0001)", "note": "Its own record lists doubts.", "r²SCAN+rVV10": 0.13, "RPBE": 0.04, "PBEsol": 0.13}, {"member": "Ru(0001), with a full layer of H in fcc hollows", "note": "Its own record lists doubts.", "r²SCAN+rVV10": 0.07, "RPBE": -0.06, "PBEsol": 0.1}, {"member": "Ru(0001), with a quarter layer of O in hcp hollows (2×2)", "note": "Its own record lists doubts.", "r²SCAN+rVV10": 0.09, "PBEsol": 0.12}, {"member": "Si(100)-(2×1), with one H on each dimer atom", "note": "Its flat form's atoms differ in height by 1.1 Å, so that form isn't a level layer. A reacted structure lies 0.3 eV lower in r²SCAN+rVV10. Its own record lists doubts.", "r²SCAN+rVV10": 0.54, "PBEsol": 0.34, "rev-vdW-DF2": 0.44}, {"member": "Si(111), with one CH₃ on each top Si atom", "note": "Its flat form's atoms differ in height by 1.0 Å, so that form isn't a level layer. A cluster on top may be only metastable, and bindings can't be compared between metals here.", "r²SCAN+rVV10": 1.26, "PBEsol": 1.36, "rev-vdW-DF2": 1.2}, {"member": "Si(111), with one H on each top Si atom", "note": "A reacted structure lies 0.5 eV lower in r²SCAN+rVV10. Its own record lists doubts.", "r²SCAN+rVV10": 0.82, "PBEsol": 0.6, "rev-vdW-DF2": 0.72}, {"member": "Ta(110)", "r²SCAN+rVV10": 0.25, "RPBE": 0.16, "PBEsol": 0.3}, {"member": "W(110)", "r²SCAN+rVV10": 0.24, "RPBE": 0.15, "PBEsol": 0.25}, {"member": "W(110), with half a layer of O in threefold hollows (2×1)", "note": "Its flat form's atoms differ in height by 1.0 Å, so that form isn't a level layer. Its own record lists doubts.", "r²SCAN+rVV10": 0.03, "PBEsol": 0.01}, {"member": "a free monolayer of MoS₂, with one top S in 16 missing", "note": "The lone adatom sits in the cell's one vacancy, so a binding against lone adatoms or smaller clusters sets one cluster on one vacancy against parts that each have their own. It's far weaker than the binding of an atom that arrives over the perfect sheet, and a negative value doesn't mean that the atoms repel. Its flat form's atoms differ in height by 2.0 Å, so that form isn't a level layer. Its own record lists doubts.", "r²SCAN+rVV10": -0.36, "PBEsol": -0.23, "rev-vdW-DF2": -0.34}, {"member": "bare C54-TiSi₂(001)", "note": "Its own record lists doubts.", "r²SCAN+rVV10": 0.27, "RPBE": 0.17, "PBEsol": 0.27}, {"member": "bare CoSi₂(111), ending in a Si–Co–Si trilayer", "note": "Its flat form's atoms differ in height by 1.2 Å, so that form isn't a level layer. Its own record lists doubts.", "r²SCAN+rVV10": -0.27, "RPBE": -0.29}, {"member": "bare GaAs(110)", "note": "Its flat form's atoms differ in height by 1.7 Å, so that form isn't a level layer. Its own record lists doubts.", "r²SCAN+rVV10": 0.34, "PBEsol": 0.37, "rev-vdW-DF2": 0.29}, {"member": "bare Ge(100), with buckled dimers (p(2×2))", "note": "Its flat form's atoms differ in height by 1.2 Å, so that form isn't a level layer. In rev-vdW-DF2 its lone adatom is another, from a wider search. Its own record lists doubts.", "r²SCAN+rVV10": 0.36, "PBEsol": 0.28, "rev-vdW-DF2": 0.12}, {"member": "bare InP(110)", "note": "Its flat form's atoms differ in height by 1.5 Å, so that form isn't a level layer.", "r²SCAN+rVV10": 0.35, "PBEsol": 0.35, "rev-vdW-DF2": 0.28}, {"member": "bare MgO(100)", "r²SCAN+rVV10": 1.04, "PBEsol": 1.14, "rev-vdW-DF2": 1.01}, {"member": "bare RuO₂(110)", "note": "Its own record lists doubts.", "PBEsol": -0.03, "r²SCAN+rVV10": -0.15}, {"member": "bare Si(100), with buckled dimers (p(2×2))", "note": "Its flat form's atoms differ in height by 1.2 Å, so that form isn't a level layer. In rev-vdW-DF2 its lone adatom is another, from a wider search. Its own record lists doubts.", "r²SCAN+rVV10": 0.37, "PBEsol": 0.22, "rev-vdW-DF2": 0.24}, {"member": "bare TaC(100)", "r²SCAN+rVV10": 0.34, "RPBE": 0.31, "PBEsol": 0.34}, {"member": "bare TiC(100)", "note": "Its own record lists doubts.", "r²SCAN+rVV10": 0.41, "RPBE": 0.28, "PBEsol": 0.46}, {"member": "bare TiN(100)", "note": "Its own record lists doubts.", "r²SCAN+rVV10": 0.59, "RPBE": 0.53, "PBEsol": 0.61}, {"member": "bare ZrN(100)", "note": "Its own record lists doubts.", "r²SCAN+rVV10": 0.27, "RPBE": 0.34, "PBEsol": 0.42}, {"member": "bare cubic TaN(100), distorted", "note": "Its own record lists doubts.", "PBEsol": 0.3, "r²SCAN+rVV10": 0.24, "RPBE": 0.24}, {"member": "bare monoclinic HfO₂(-111)", "note": "Its flat form's atoms differ in height by 0.8 Å, so that form isn't a level layer. Its own record lists doubts.", "r²SCAN+rVV10": 0.54, "PBEsol": 0.62, "rev-vdW-DF2": 0.56}, {"member": "bare rutile TiO₂(110)", "note": "Its own record lists doubts.", "r²SCAN+rVV10": -0.36, "PBEsol": -0.41, "rev-vdW-DF2": -0.46}, {"member": "bare tetragonal W₂N(001), of the β-Mo₂N type", "note": "Its own record lists doubts.", "PBEsol": -0.01, "r²SCAN+rVV10": 0.02, "RPBE": 0.01}, {"member": "bare α-Al₂O₃(0001)", "note": "Its flat form's atoms differ in height by 1.5 Å, so that form isn't a level layer.", "r²SCAN+rVV10": 0.48, "PBEsol": 0.59, "rev-vdW-DF2": 0.48}, {"member": "bare β-Mo₂N(001)", "note": "Its own record lists doubts.", "PBEsol": 0.1, "r²SCAN+rVV10": 0.15, "RPBE": 0.11}, {"member": "bare β-Si₃N₄(0001)", "note": "Its own record lists doubts.", "r²SCAN+rVV10": 0.29, "PBEsol": 0.35, "rev-vdW-DF2": 0.24}, {"member": "graphene", "r²SCAN+rVV10": 0.69, "PBEsol": 0.62, "rev-vdW-DF2": 0.58}, {"member": "hydroxylated monoclinic HfO₂(-111), with 2.3 terminal OH and 2.3 bridging OH per nm²", "note": "Its flat form's atoms differ in height by 1.2 Å, so that form isn't a level layer.", "r²SCAN+rVV10": 0.35, "PBEsol": 0.47, "rev-vdW-DF2": 0.36}, {"member": "hydroxylated α-Al₂O₃(0001), with 15.3 bridging OH per nm²", "note": "Its flat form's atoms differ in height by 0.8 Å, so that form isn't a level layer.", "r²SCAN+rVV10": 0.76, "PBEsol": 0.9, "rev-vdW-DF2": 0.74}, {"member": "monolayer 1T-HfS₂", "note": "Its own record lists doubts.", "r²SCAN+rVV10": -0.2, "PBEsol": -0.2, "rev-vdW-DF2": -0.23}, {"member": "monolayer 1T-PtSe₂", "note": "Its own record lists doubts.", "r²SCAN+rVV10": 0.18, "PBEsol": 0.18, "rev-vdW-DF2": 0.1}, {"member": "monolayer 1T-SnS₂", "note": "Its own record lists doubts.", "r²SCAN+rVV10": -0.17, "PBEsol": -0.19, "rev-vdW-DF2": -0.23}, {"member": "monolayer MoSe₂", "note": "Its own record lists doubts.", "r²SCAN+rVV10": 0.56, "PBEsol": 0.62, "rev-vdW-DF2": 0.53}, {"member": "monolayer MoS₂", "note": "Its own record lists doubts.", "r²SCAN+rVV10": 0.48, "PBEsol": 0.56, "rev-vdW-DF2": 0.45}, {"member": "monolayer MoTe₂", "note": "Its own record lists doubts.", "r²SCAN+rVV10": 0.49, "PBEsol": 0.58, "rev-vdW-DF2": 0.52}, {"member": "monolayer WSe₂", "note": "Its own record lists doubts.", "r²SCAN+rVV10": 0.79, "PBEsol": 0.8, "rev-vdW-DF2": 0.69}, {"member": "monolayer h-BN", "r²SCAN+rVV10": 1.23, "PBEsol": 1.35, "rev-vdW-DF2": 1.17}, {"member": "α-cristobalite SiO₂(101) with 2.4 OSiMe₃ and 2.4 OH per nm²", "note": "In r²SCAN+rVV10 the lone adatom has sunk into the surface, while 3 of the 5 atoms of the cluster that the energies use lie over 1.5 Å higher. So its bindings against lone adatoms include the cost of bringing those up, and don't say how atoms bind when they meet on top of the surface. Its heaped form reaches 4.1 Å deeper than the flat one, into the surface or a hollow of it, and so isn't a mound on top. Its own record lists doubts.", "r²SCAN+rVV10": 0.91, "PBEsol": 1.05, "rev-vdW-DF2": 0.91}, {"member": "α-cristobalite SiO₂(101) with 4.9 F per nm²", "note": "Its own record lists doubts.", "r²SCAN+rVV10": 1.22, "PBEsol": 1.39, "rev-vdW-DF2": 1.15}, {"member": "α-cristobalite SiO₂(101) with 4.9 single silanols per nm²", "note": "Its flat form's atoms differ in height by 1.1 Å, so that form isn't a level layer. Its own record lists doubts.", "r²SCAN+rVV10": 0.93, "PBEsol": 1.04, "rev-vdW-DF2": 0.91}, {"member": "β-Si₃N₄(10-10) with 4.5 NH₂ and 4.5 NH per nm²", "note": "Its flat form's atoms differ in height by 2.5 Å, so that form isn't a level layer. Its own record lists doubts.", "r²SCAN+rVV10": 0.89, "PBEsol": 1.01, "rev-vdW-DF2": 0.83}], "agreement": {"margin": 0.04, "PBEsol against r²SCAN+rVV10": {"on_each_member's_sign": {"agree": 47, "disagree": 0, "too_close_to_tell": 3}, "on_each_pair's_order": {"agree": 1068, "disagree": 18, "too_close_to_tell": 139}, "mean_difference": 0.0256, "mean_absolute_difference_as_percent_of_the_mean_size": 15.4, "mean_absolute_difference_in_changes_between_members_as_percent_of_their_mean_size": 21.3}, "rev-vdW-DF2 against r²SCAN+rVV10": {"on_each_member's_sign": {"agree": 28, "disagree": 0}, "on_each_pair's_order": {"agree": 341, "disagree": 2, "too_close_to_tell": 35}, "mean_difference": -0.0543, "mean_absolute_difference_as_percent_of_the_mean_size": 9.9, "mean_absolute_difference_in_changes_between_members_as_percent_of_their_mean_size": 12.0}, "RPBE against r²SCAN+rVV10": {"on_each_member's_sign": {"agree": 14, "disagree": 1, "too_close_to_tell": 4}, "on_each_pair's_order": {"agree": 130, "disagree": 3, "too_close_to_tell": 38}, "mean_difference": -0.0679, "mean_absolute_difference_as_percent_of_the_mean_size": 32.9, "mean_absolute_difference_in_changes_between_members_as_percent_of_their_mean_size": 27.5}}}]}